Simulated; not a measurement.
{"subject": "Segregation of Cu to the Σ5 (310)[001] symmetric tilt boundary of Al (fcc)", "series": ["Guests at the Σ5 (310)[001] symmetric tilt boundary of Al (fcc), in which the guest changes", "Cu at the grain boundaries of Al (fcc), in which the boundary changes", "Cu at the Σ5 (310)[001] symmetric tilt boundary of fcc metals, in which the host changes"], "method": "Plane-wave PAW r²SCAN, at a cutoff of 450 eV, with no spin–orbit coupling, zero-point energy or entropy. The periodic cell has 176 sites and one guest for every 1.01 nm² of the boundary, 10.2 Å from its images. Its size is fixed, and its second boundary, whose atoms are held, is 14.3 Å away. The learned potential PET-MAD proposed forms at the boundary from 22 starts. r²SCAN relaxed 7 of those forms, mostly the likeliest to be lowest. The perfect crystal, in a cell of 256 sites, was searched likewise. The starts had the guest both on sites and in holes, and an atom that it replaces goes to the perfect crystal. A guest beside a vacancy wasn't tried, and a large one may lie lower there. Relaxations ran to 0.015 eV/Å, looser than the program's default, on 4 k-points with a Gaussian smearing of 0.25 eV. Each energy is a single point on 19 k-points, at a smearing of 0.15 eV, with a search for lower electronic states, extrapolated to no smearing. In those the program solves a few k-points and interpolates to the rest, which isn't its default, and the search's trials take a coarser mesh. The other cells' meshes are about as dense. The other methods are such single points on r²SCAN's lowest structures, scaled to their own volume of Al: PBEsol (360 eV, lengths × 1.0048) and RPBE (360 eV, lengths × 1.0177). Neighbours are an element's atoms up to 1.25 times as far as its nearest. A Bader charge is left out where the program warned that the basins are ill-defined. A segregation energy is a form's energy less that of the guest's lowest form in the perfect crystal, so a negative one means that the boundary binds it. Whether the guest would dissolve or precipitate isn't tested.", "known_errors": "In our tests on 14 cases in metals, twice the area moved the lowest segregation energy by 0.04 eV on average (6% of the mean size, and at most 0.20 eV), and the change in the work of separation by 0.05 eV on average (5% of the mean size, and at most 0.39 eV). Harder searches on other potentials found a form over 0.05 eV lower, in the bulk or at the boundary, in none of 40 random cases, and on the faces in 1 of 40.", "lab_check": "This sort missed its lab check, of segregation energies in metals. Differences between guests' enthalpies in one metal were off by 0.43 eV, or 139% of their measured size. The median of three of our higher-energy boundaries stood for a polycrystal. Ours is the lowest site's energy at 0 K, while a measurement is made hot, and averages over many sites.", "clean_boundary": {"method": "r²SCAN", "crystal": "fcc", "sigma": 5, "disorientation_deg": 36.87, "energy_J_m2": 0.631, "excess_volume_A": 0.43, "work_of_separation_J_m2": 1.7, "roomiest_hole_radius_A": 2.3, "roomiest_hole_radius_in_the_bulk_A": 2.0, "repeat_in_coincidence_cells": 1, "found_by": "A search of 11,416 trials on interatomic potentials, ranked by the learned PET-MAD, varied the grains' slide, the boundary's number of atoms and its repeat, at the crystal's composition. r²SCAN relaxed the lowest candidates, and this is the lowest of those that ended soundly, or the simplest that ties with it."}, "in_the_perfect_crystal": [{"form": "in place of Al", "r²SCAN": {"site_without_the_guest": {"neighbours": "12 Al at a mean 2.82 Å", "Voronoi_volume_A3": 15.9}, "guest_to_neighbours_A": {"Al": [2.78, 2.78, 2.78, 2.78, 2.78, 2.78, 2.78, 2.78, 2.78, 2.78, 2.78, 2.78]}, "guest_Voronoi_volume_A3": 15.2, "largest_move_of_the_host_A": 0.04, "guest_Bader_charge_e": -0.78}}, {"form": "interstitial", "r²SCAN": {"nearest_site_of_the_clean_cell_A": 1.99, "guest_to_neighbours_A": {"Al": [2.3, 2.3, 2.3, 2.3, 2.3, 2.3]}, "guest_Voronoi_volume_A3": 12.1, "largest_move_of_the_host_A": 0.31, "guest_Bader_charge_e": -3.14, "above_the_lowest_eV": 1.73}}], "at_the_boundary": [{"form": "interstitial, on the plane", "such_places_per_nm2": 3.96, "r²SCAN": {"nearest_site_of_the_clean_cell_A": 2.25, "guest_to_neighbours_A": {"Al": [2.43, 2.44, 2.51, 2.52, 2.52, 2.52, 2.52, 2.7, 2.7]}, "guest_Voronoi_volume_A3": 12.9, "largest_move_of_the_host_A": 0.19, "guest_Bader_charge_e": -2.67, "segregation_energy_eV": -0.45}}, {"form": "in place of Al, on the plane", "such_places_per_nm2": 3.96, "r²SCAN": {"site_without_the_guest": {"neighbours": "10 Al at a mean 2.77 Å", "Voronoi_volume_A3": 16.3}, "guest_to_neighbours_A": {"Al": [2.63, 2.63, 2.63, 2.64, 2.66, 2.66, 2.68, 2.69, 2.78, 2.78]}, "guest_Voronoi_volume_A3": 14.6, "largest_move_of_the_host_A": 0.16, "segregation_energy_eV": -0.33}}, {"form": "in place of Al, 1.3 Å from the plane", "such_places_per_nm2": 7.93, "r²SCAN": {"site_without_the_guest": {"neighbours": "10 Al at a mean 2.79 Å", "Voronoi_volume_A3": 16.9}, "guest_to_neighbours_A": {"Al": [2.5, 2.6, 2.63, 2.64, 2.64, 2.71, 2.74, 2.74, 2.9, 2.91]}, "guest_Voronoi_volume_A3": 15.2, "largest_move_of_the_host_A": 0.2, "guest_Bader_charge_e": -1.35, "segregation_energy_eV": -0.27}}, {"form": "interstitial, 1.4 Å from the plane", "such_places_per_nm2": 7.93, "r²SCAN": {"nearest_site_of_the_clean_cell_A": 1.45, "guest_to_neighbours_A": {"Al": [2.31, 2.44, 2.45, 2.45, 2.46, 2.72, 2.72, 2.76, 2.76]}, "guest_Voronoi_volume_A3": 13.1, "largest_move_of_the_host_A": 0.87, "segregation_energy_eV": -0.07}}, {"form": "in place of Al, 3.0 Å from the plane", "such_places_per_nm2": 7.93, "r²SCAN": {"site_without_the_guest": {"neighbours": "12 Al at a mean 2.85 Å", "Voronoi_volume_A3": 16.3}, "guest_to_neighbours_A": {"Al": [2.65, 2.65, 2.68, 2.7, 2.71, 2.75, 2.77, 2.77, 2.84, 2.84, 2.84]}, "guest_Voronoi_volume_A3": 15.3, "largest_move_of_the_host_A": 0.21, "segregation_energy_eV": -0.01}}, {"form": "in place of Al, 3.7 Å from the plane (the tightest site)", "such_places_per_nm2": 7.93, "r²SCAN": {"site_without_the_guest": {"neighbours": "12 Al at a mean 2.82 Å", "Voronoi_volume_A3": 15.9}, "guest_to_neighbours_A": {"Al": [2.68, 2.69, 2.7, 2.73, 2.76, 2.76, 2.76, 2.83, 2.83, 2.87, 2.87, 2.87]}, "guest_Voronoi_volume_A3": 15.1, "largest_move_of_the_host_A": 0.09, "segregation_energy_eV": 0.03}}, {"form": "in place of Al, 1.0 Å from the plane (the roomiest site)", "such_places_per_nm2": 3.96, "r²SCAN": {"site_without_the_guest": {"neighbours": "14 Al at a mean 3.08 Å", "Voronoi_volume_A3": 19.9}, "guest_off_that_site_A": 1.02, "guest_to_neighbours_A": {"Al": [2.55, 2.56, 2.56, 2.57, 2.73, 2.74, 2.75, 2.75]}, "guest_Voronoi_volume_A3": 17.8, "largest_move_of_the_host_A": 0.17, "segregation_energy_eV": 0.28}}], "lowest_form": {"segregation_energy_eV": {"r²SCAN": -0.45, "PBEsol": -0.5, "RPBE": -0.35}, "agreement": "The methods agree on the sign. In r²SCAN, PBEsol and RPBE the boundary binds the guest. They span 0.15 eV, or 30% of the largest."}, "cohesion": {"method": "The cell is parted at the weakest cut that was found for the clean boundary (others may be as weak) by 13 Å of vacuum, with a dipole correction, and relaxed. The change in the work of separation is the guest's energy on the faces less that in its lowest form at the boundary (Rice and Wang's measure), so a positive one strengthens it and a negative one embrittles it. This is ideal brittle parting, with no plasticity, and it matters only as far as the guest gathers there. r²SCAN relaxed 4 of the potential's forms on the faces.", "lab_check": "This sort passed its lab check, of the sign of a guest's effect on cohesion in metals. Most of those measurements are loose, and the size of the change is unchecked.", "with_the_guest_in_its_lowest_form_on_or_just_under_either_face": {"form": "added, in the outermost plane of a face", "r²SCAN": {"guest_to_neighbours_A": {"Al": [2.43, 2.47, 2.47, 2.53, 2.6, 2.6]}, "largest_move_of_the_host_A": 0.23, "guest_Bader_charge_e": -1.77, "change_in_work_function_eV": 0.03, "segregation_energy_eV": -0.15}, "change_in_work_of_separation_eV_per_guest": {"r²SCAN": 0.3, "PBEsol": 0.33, "RPBE": 0.17}, "at_this_coverage": {"r²SCAN": {"J_m2": 0.05, "percent_of_the_clean_work": 2.8}}, "agreement": "The methods agree on the sign. In r²SCAN, PBEsol and RPBE it raises the work of separation of the boundary. They span 0.16 eV, or 48% of the largest."}, "with_the_guest_left_where_that_cut_finds_it": "the same form"}, "structure": {"about": "The lowest form at the boundary, relaxed in r²SCAN, in Å, from the guest outwards. The boundary is normal to z.", "cell": [[7.989, 6.316, 0.0], [-7.989, 6.316, 0.0], [0.0, 0.0, 28.652]], "atoms": "Cu 0.00 0.00 0.00; Al 0.00 1.42 -1.97; Al 0.00 1.43 1.97; Al 0.00 -2.51 0.11; Al 2.07 -0.61 -1.31; Al 2.07 -0.59 1.32; Al -2.07 -0.61 -1.31; Al -2.07 -0.59 1.32; Al -1.91 1.90 0.00; Al 1.91 1.90 0.00; Al 0.00 -1.21 -3.06; Al 0.00 -1.20 3.06; Al 0.00 4.04 0.06; Al 2.00 0.72 -3.75; Al 2.00 0.72 3.76; Al -2.01 0.71 -3.75; Al -2.01 0.72 3.76; Al 1.99 -3.06 2.40; Al -2.00 -3.06 2.40; Al 2.00 -3.07 -2.39; Al -2.00 -3.07 -2.40; Al 2.00 3.26 -2.39; Al -2.01 3.26 -2.39; Al 2.00 3.26 2.39; Al -2.01 3.26 2.39; Al 3.97 1.37 -1.78; Al -3.97 1.37 -1.78; Al 3.97 1.38 1.79; Al -3.98 1.38 1.79; Al 3.99 -2.37 0.03; Al -3.99 -2.36 0.03; Al -2.01 -4.43 0.00; Al 2.01 -4.43 0.00; Al -0.01 2.64 -4.38; Al -0.01 2.64 4.38; Al 4.01 -1.20 3.10; Al 4.01 -1.20 -3.09; Al -4.02 -1.20 -3.09; Al -4.02 -1.20 3.10; Al 0.00 -4.96 -1.80; Al 0.00 -4.97 1.81; Al -0.01 0.07 -5.60; Al -0.01 0.08 5.61; Al 1.99 -1.82 -4.97; Al 1.99 -1.82 4.97; Al -2.00 -1.82 -4.97; Al -2.00 -1.82 4.98; Al 0.00 -3.71 -4.31; Al -0.01 -3.70 4.33; Al 0.00 5.11 -3.04; Al 0.00 5.12 3.05; Al 5.97 -0.57 1.30; Al -5.97 -0.57 1.30; Al 5.98 -0.59 -1.29; Al -5.98 -0.59 -1.29; Al 3.98 2.60 -4.30; Al -3.99 2.60 -4.30; Al 3.98 2.61 4.31; Al -3.99 2.61 4.31; Al 2.00 1.98 -6.24; Al -2.01 1.98 -6.24; Al 1.99 1.98 6.24; Al -2.01 1.98 6.24; Al 3.99 0.08 -5.60; Al 3.99 0.08 5.61; Al -4.01 0.08 -5.60; Al -4.00 0.08 5.61; Al 1.99 4.50 -4.97; Al -2.00 4.50 -4.97; Al 1.99 4.51 4.97; Al -2.00 4.51 4.97; Al 5.98 0.73 -3.73; Al 5.98 0.74 3.74; Al -6.00 0.73 -3.73; Al -6.00 0.74 3.74; Al -0.01 -2.44 -6.86; Al -0.01 -2.44 6.87; Al 1.99 -0.55 -7.50; Al -2.01 -0.55 -7.50; Al 1.98 -0.54 7.51; Al -2.01 -0.54 7.51; Al 1.99 -4.34 -6.23; Al -2.01 -4.34 -6.23; Al 1.99 -4.33 6.24; Al -2.01 -4.33 6.23; Al -0.01 3.88 -6.87; Al -0.01 3.89 6.88; Al -0.01 1.35 -8.12; Al -0.01 1.35 8.13; Al 3.98 -2.44 -6.85; Al 3.98 -2.44 6.86; Al -4.01 -2.44 -6.85; Al -4.00 -2.44 6.86; Al -0.01 -6.24 -5.59; Al -0.01 -6.23 5.59; Al 3.98 1.35 -8.12; Al 3.98 1.36 8.13; Al -4.01 1.35 -8.12; Al -4.01 1.36 8.13; Al -0.02 -1.17 -9.39; Al -0.02 -1.17 9.40; Al 1.98 -3.06 -8.76; Al 1.98 -3.06 8.77; Al -2.01 -3.06 -8.76; Al -2.01 -3.06 8.77; Al -0.01 -4.96 -8.12; Al -0.01 -4.96 8.12; Al 1.98 3.25 -8.76; Al -2.01 3.25 -8.76; Al 1.98 3.26 8.77; Al -2.02 3.26 8.77; Al 5.98 -0.55 -7.50; Al 5.98 -0.54 7.50; Al -6.00 -0.55 -7.50; Al -6.01 -0.54 7.50; Al 1.98 0.72 -10.03; Al -2.01 0.72 -10.03; Al 1.98 0.72 10.04; Al 3.98 -1.17 -9.38; Al -2.01 0.72 10.04; Al 3.98 -1.17 9.39; Al -4.01 -1.17 -9.38; Al -4.01 -1.17 9.39; Al -0.02 5.15 -9.39; Al -0.02 5.15 9.40; Al -0.02 2.61 -10.61; Al -0.02 2.60 10.61; Al -0.02 -3.71 -10.60; Al -0.02 -3.71 10.61; Al 1.98 -1.78 -11.29; Al -2.02 -1.78 -11.29; Al 1.98 -1.78 11.30; Al -2.02 -1.78 11.30; Al 3.98 2.61 -10.61; Al 3.98 2.60 10.62; Al -4.01 2.61 -10.61; Al -4.01 2.60 10.62; Al 5.97 0.72 -10.03; Al 5.97 0.72 10.04; Al -6.01 0.72 -10.03; Al -6.01 0.72 10.04; Al -0.02 0.08 -11.95; Al -0.02 0.08 11.96; Al 1.98 4.54 -11.29; Al -2.02 4.54 -11.29; Al 1.98 4.54 11.30; Al -2.02 4.54 11.30; Al 3.97 0.08 -11.95; Al 3.97 0.08 11.96; Al -4.02 0.08 -11.95; Al -4.01 0.08 11.96; Al 1.97 1.97 -12.53; Al -2.02 1.97 -12.53; Al 1.97 1.97 12.54; Al -2.02 1.97 12.54; Al -0.02 -2.40 -13.04; Al -0.02 -2.40 13.04; Al 1.97 -4.34 -12.53; Al -2.02 -4.34 -12.53; Al 1.97 -4.34 12.54; Al -2.02 -4.34 12.54; Al -0.02 -6.23 -11.95; Al -0.02 -6.23 11.96; Al -0.02 3.92 -13.04; Al -0.02 3.92 13.04; Al 3.97 -2.40 -13.04; Al 3.97 -2.40 13.04; Al -4.02 -2.40 -13.04; Al -4.02 -2.40 13.04; Al -0.02 1.44 -14.32; Al 1.97 -0.62 -14.32; Al -2.02 -0.62 -14.32; Al 3.97 1.44 -14.32; Al -4.02 1.44 -14.32; Al -0.02 -4.88 -14.32; Al 5.97 -0.62 -14.32; Al -6.01 -0.62 -14.32"}, "run_times": ["relaxations with the learned potential PET-MAD, which propose the guest's sites, 3 runs (176 to 256 atoms): 173 to 202 s each on 16 vCPUs (AMD EPYC, Intel Xeon).", "r²SCAN relaxation, 22 runs (175 to 257 atoms): 61 to 828 s each on 8 vCPUs (AMD EPYC, Intel Xeon).", "r²SCAN single point, with a search for lower electronic states, in the DFT code, 3 runs (256 to 257 atoms): 21 to 31 s each on one H200.", "PBEsol stresses of the perfect crystal, for its lattice, in the DFT code (1 atoms): 4 s on 16 vCPUs (AMD EPYC).", "PBEsol single point, with a search for lower electronic states, in the DFT code, 2 runs (256 atoms): 18 to 21 s each on one H200.", "RPBE stresses of the perfect crystal, for its lattice, in the DFT code (1 atoms): 4 s on 16 vCPUs (AMD EPYC).", "RPBE single point, with a search for lower electronic states, in the DFT code, 2 runs (256 atoms): 20 to 21 s each on one H200.", "r²SCAN single point, with a search for lower electronic states, in the DFT code, 8 runs (176 to 177 atoms): 267 to 734 s each on 16 vCPUs (AMD EPYC, Intel Xeon).", "PBEsol single point, with a search for lower electronic states, in the DFT code, 2 runs (176 to 177 atoms): 204 to 230 s each on 16 vCPUs (Intel Xeon).", "RPBE single point, with a search for lower electronic states, in the DFT code, 2 runs (176 to 177 atoms): 122 to 192 s each on 16 vCPUs (AMD EPYC, Intel Xeon).", "r²SCAN single point, with a search for lower electronic states, in the DFT code, in which at least one calculation stopped for want of memory: 165 s on 16 vCPUs (Intel Xeon).", "r²SCAN single point, with a search for lower electronic states, in the DFT code, 3 runs (176 to 177 atoms): 28 to 43 s each on one H100.", "PBEsol single point, with a search for lower electronic states, in the DFT code, 2 runs (176 to 177 atoms): 17 to 23 s each on one H100.", "RPBE single point, with a search for lower electronic states, in the DFT code, 2 runs (176 to 177 atoms): 19 to 23 s each on one H100."]}